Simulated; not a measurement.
{"material": "Pm-3m LaSn₃(100) on Cmc2₁ Ag₂GeS₃(100)", "family": "metals on semiconductors and insulators", "design": {"substrate": "Ag2GeS3", "film": "LaSn3", "fit": 1}, "method": "One abrupt interface between two stoichiometric slabs in vacuum, at 0 K, with the film strained to the substrate. Indices are on the axes of each space group's standard setting. Each crystal was relaxed beforehand in r²SCAN+rVV10 in VASP. The learned potential PET-MAD ranked its faces and endings, and with D3 chose the arrangement, and but for magnetic metals and some other magnets set the film's thinning and inner displacements and each slab's far face, which DFT holds as they are. r²SCAN+rVV10 in our DFT code (PAW, 480 eV, dipole correction) relaxed up to 6 Å on each side of the interface, and the same atoms of each slab alone, for up to three pairs of endings. The values are those of the pair with the highest work of separation less the cost of its two cuts, which is the potential's less what the bare slabs gain in DFT. Band edges are those of the unstrained bulk crystals in HSE06, plus any spin–orbit shift from r²SCAN in VASP, lined up by the atoms' potentials in each slab's middle, and followed to the interface along any field there.", "check_against_measurements": {"summary": "The barriers were compared with published measurements on 249 pairs, whatever face was measured and with a pair's two barriers related by its measured gap, and were 0.45 eV off for electrons and 0.53 for holes (root mean square), with the largest misses on wide gaps. Their differences between two substrates under one metal beat predicting none, though for electrons only narrowly without the gaps of over 5 eV, but those between two metals on one substrate didn't: they were 0.44 eV off against 0.38, though 70% of those measured at 0.2 eV or more had the right sign. The works were compared with those of 62 pairs, mostly from liquid drops on ceramics or glass and then raised by 28% (the median by which the solid metals' calculated surface energies exceed their liquids' measured surface tensions), and were 0.76 J/m² too high on average, most of all on nitrides, SiC and diamond, and their differences were worse than predicting none (1.04 against 0.54 J/m²). The dipole is unchecked. Where two metals' barriers were calculated to differ by 0.65 eV or more, the measured difference was typically a third of that, so a ranking of metals is the calculation's, and may not hold in real contacts. The 25 electron barriers that were calculated at 0.6 eV or less, with 1.5 eV or more for holes, were 0.5 eV too low on average. About a fifth of the library was added after this comparison: most of its magnets, ordered alloys and semimetals, every crystal of over 24 atoms, and those with Pr, Nd or a noble gas. Eleven electron barriers with those metals, seven of them Cr's, were then 0.77 eV off, or 0.43 without Cr on BN, which was 2.2 eV too low. Three more were stopped unfinished.", "properties": {"electron barrier": {"bar": "missed, with an error in a change of substrate of 0.63 eV, against a bar of 0.40 and 1.31 for predicting no change", "least_change_taken_as_resolved": "0.65 eV"}, "hole barrier": {"bar": "missed, with an error in a change of substrate of 0.80 eV, against a bar of 0.40 and 1.71 for predicting no change", "least_change_taken_as_resolved": "0.8 eV"}}, "failed": {"a barrier's change between two metals on one substrate": "an error of 0.44 eV, against a bar of 0.40 and 0.38 for predicting no change", "work of separation": "an error in a change of 1.04 J/m², against a bar of 0.45 and 0.54 for predicting no change"}}, "known_limit": "Against measurements of liquid metals on crystals with a gap, this method's works of separation did worse than predicting no change. They are those of ideal, clean faces, and can be many times the measured ones, above all on diamond, SiC and nitrides.", "warnings": ["Nothing tests how far the two crystals would react in time, or whether this interface could be grown. Other faces, endings or oxygen contents can give very different values."], "caution": "Some of these results are doubtful; see the notes after them.", "substrate": {"formula": "Ag2GeS3", "space_group": "Cmc2_1", "lattice_lengths_A": [11.71, 6.995, 6.43], "face": "(100)", "cells_in_the_ending": 1, "outer_planes_before_relaxing": "Ag₂S₂, Ge₂S₂ at 1.8 Å", "on_the_relaxed_bare_face": "each element's outermost atom lies at a depth of 0.0 Å for S, 0.7 Å for Ag and 1.9 Å for Ge", "hse06_gap_eV": 1.62, "r2scan_rvv10_gap_without_spin_orbit_coupling_eV": 0.92, "spin_orbit_coupling_included": true, "bare_ionisation_energy_eV": 6.19, "bare_electron_affinity_eV": 4.57}, "film": {"formula": "LaSn3", "space_group": "Pm-3m", "lattice_lengths_A": [4.781, 4.781, 4.781], "face": "(100)", "cells_in_the_ending": 1, "outer_planes_before_relaxing": "LaSn, Sn₂ at 2.4 Å", "on_the_relaxed_bare_face": "each element's outermost atom lies at a depth of 0.0 Å for Sn and 0.1 Å for La", "note": "The lattice lengths are the unstrained crystal's, and the bare levels the strained film's.", "bare_work_function_eV": 3.31}, "fit": "2 cells of LaSn₃(100) on 1 of Ag₂GeS₃(100), with [01-1] along [001], in 45.0 Å² and 72 atoms; the film is strained by +3.5% and −4.9% in the plane and +0.8% along its normal", "values": {"electron_barrier_eV": 0.08, "hole_barrier_eV": 1.54, "work_of_separation_J_per_m2": 1.07, "shortest_distance_across_A": 2.69, "interface_dipole_eV": -1.33}, "standard_errors": {"electron_barrier_eV": 0.2, "hole_barrier_eV": 0.2, "interface_dipole_eV": 0.2}, "definitions": {"electron_barrier_eV": "The substrate's conduction edge less the Fermi level.", "hole_barrier_eV": "The Fermi level less the substrate's valence edge.", "work_of_separation_J_per_m2": "The energy to part the interface into two relaxed slabs, with the film still strained.", "shortest_distance_across_A": "The shortest distance between an atom of the substrate and one of the film.", "interface_dipole_eV": "How far joining raises the film's levels against the substrate's, from where a common vacuum level puts them.", "standard_errors": "Rough allowances for tied endings, a field in a slab, charge in r²SCAN's bands or a semimetal's gap on the k-mesh. They aren't statistical, and leave out the method's own error."}, "search": ["the learned potential PET-MAD, with D3's dispersion, relaxed 32 placings of 2 pairs of endings, and has a work of separation of 1.14 J/m² for this one", "Ag₂GeS₃ ends, before relaxing and in one cell of its face, in Ag₂S₂, Ge₂S₂ at 1.8 Å", "LaSn₃ ends, before relaxing and in one cell of its face, in LaSn, Sn₂ at 2.4 Å"], "other_endings": ["in the same DFT with LaSn₃ ending in Sn₂, LaSn at 2.4 Å, which ranks 0.51 J/m² behind: electron barrier 0.63 eV, hole barrier 0.99 eV, dipole −0.67 eV and work of separation 0.56 J/m², with a bare work function of 4.53 eV for LaSn₃ and Sn–Ag nearest across (its joined cell's furthest atom, of Ag, moved 0.52 Å)"], "bonding": "shortest distance across 2.69 Å (Sn–Ag, the film's atom first); contacts within 1.17 times their covalent radii and 0.7 Å of both atoms' shortest: Sn–Ag 4.4 per nm² at 2.69–2.72 Å, La–S 4.4 per nm² at 2.85–2.89 Å", "structure": {"cell_A": [[6.43, 0.0, 0.0], [0.0, 6.995, 0.0], [0.0, 0.0, 50.4]], "symbols": "S S Ag Ag Ge Ge S S Ag Ag S S S S Ag Ag Ge Ge S S Ag Ag S S S S Ag Ag Ge Ge S S Ag Ag S S S S Ag Ag Ge Ge S S Ag Ag S S Sn Sn La Sn Sn Sn La Sn Sn Sn La Sn Sn Sn La Sn Sn Sn La Sn Sn Sn La Sn", "substrate_atoms": 48, "positions_from_the_learned_potential_A": [[0.73, 2.04, 7.17], [3.94, 4.96, 7.16], [3.02, 2.77, 7.82], [6.22, 4.23, 7.81], [3.42, 5.89, 9.05], [0.21, 1.11, 9.05], [1.1, 6.01, 9.11], [4.32, 0.99, 9.12], [0.01, 4.48, 10.9], [3.22, 2.52, 10.9], [3.96, 4.89, 10.91], [0.74, 2.11, 10.92], [0.72, 5.64, 13.08], [3.93, 1.36, 13.08], [3.21, 5.96, 13.13], [6.42, 1.04, 13.13], [3.4, 2.38, 14.93], [0.18, 4.62, 14.93], [1.06, 2.51, 14.93], [4.28, 4.49, 14.93], [6.42, 1.04, 16.73], [3.21, 5.96, 16.73], [3.93, 1.36, 16.78], [0.72, 5.64, 16.78], [0.72, 2.14, 18.94], [3.93, 4.86, 18.94], [3.21, 2.46, 18.98], [6.42, 4.53, 18.98], [3.4, 5.87, 20.78], [0.18, 1.12, 20.78], [1.06, 6.01, 20.78], [4.28, 0.99, 20.78], [6.42, 4.53, 22.59], [3.21, 2.46, 22.59], [3.93, 4.86, 22.63], [0.72, 2.14, 22.63], [0.74, 5.62, 24.79], [3.96, 1.39, 24.8], [3.24, 5.98, 24.82], [0.04, 1.03, 24.83], [3.38, 2.35, 26.65], [0.17, 4.65, 26.64], [1.03, 2.51, 26.74], [4.25, 4.5, 26.73], [0.11, 1.3, 28.82], [3.36, 5.57, 28.83], [3.99, 1.18, 28.42], [0.84, 5.83, 28.39], [5.4, 0.36, 43.24], [2.19, 0.38, 43.24], [3.79, 2.12, 40.54], [3.79, 5.62, 41.11], [5.4, 0.36, 38.28], [2.18, 0.37, 38.28], [3.79, 2.12, 35.87], [3.79, 5.61, 35.87], [5.41, 0.41, 33.5], [2.19, 0.4, 33.49], [3.8, 2.13, 31.09], [3.81, 5.58, 31.5], [2.19, 3.86, 43.24], [5.4, 3.88, 43.24], [0.58, 5.61, 40.54], [0.58, 2.12, 41.11], [2.19, 3.86, 38.28], [5.4, 3.87, 38.28], [0.58, 5.61, 35.87], [0.58, 2.12, 35.87], [2.21, 3.87, 33.54], [5.41, 3.84, 33.54], [0.57, 5.58, 31.17], [0.59, 2.13, 31.39]], "relaxed_positions_A": [[0.73, 2.04, 7.17], [3.94, 4.96, 7.16], [3.02, 2.77, 7.82], [6.22, 4.23, 7.81], [3.42, 5.89, 9.05], [0.21, 1.11, 9.05], [1.1, 6.01, 9.11], [4.32, 0.99, 9.12], [0.01, 4.48, 10.9], [3.22, 2.52, 10.9], [3.96, 4.89, 10.91], [0.74, 2.11, 10.92], [0.72, 5.64, 13.08], [3.93, 1.36, 13.08], [3.21, 5.96, 13.13], [6.42, 1.04, 13.13], [3.4, 2.38, 14.93], [0.18, 4.62, 14.93], [1.06, 2.51, 14.93], [4.28, 4.49, 14.93], [6.42, 1.04, 16.73], [3.21, 5.96, 16.73], [3.93, 1.36, 16.78], [0.72, 5.64, 16.78], [0.72, 2.14, 18.94], [3.93, 4.86, 18.94], [3.21, 2.46, 18.98], [6.42, 4.53, 18.98], [3.4, 5.87, 20.78], [0.18, 1.12, 20.78], [1.06, 6.01, 20.78], [4.28, 0.99, 20.78], [6.42, 4.53, 22.59], [3.21, 2.46, 22.59], [3.93, 4.86, 22.63], [0.72, 2.14, 22.63], [0.73, 5.6, 24.78], [3.95, 1.37, 24.78], [3.23, 5.97, 24.85], [0.04, 1.03, 24.87], [3.39, 2.35, 26.64], [0.18, 4.58, 26.62], [1.03, 2.45, 26.76], [4.25, 4.49, 26.7], [0.04, 1.2, 28.89], [3.32, 5.49, 28.86], [3.97, 1.17, 28.42], [0.83, 5.8, 28.34], [5.44, 0.48, 43.36], [2.23, 0.5, 43.35], [3.83, 2.23, 40.66], [3.84, 5.74, 41.23], [5.44, 0.48, 38.4], [2.22, 0.49, 38.4], [3.83, 2.23, 35.99], [3.83, 5.73, 35.99], [5.48, 0.51, 33.53], [2.22, 0.48, 33.51], [3.84, 2.16, 31.13], [3.84, 5.65, 31.49], [2.23, 3.98, 43.36], [5.44, 4.0, 43.35], [0.62, 5.73, 40.66], [0.62, 2.24, 41.23], [2.23, 3.98, 38.4], [5.44, 3.98, 38.4], [0.62, 5.73, 35.99], [0.62, 2.23, 35.99], [2.26, 3.96, 33.57], [5.45, 3.95, 33.56], [0.61, 5.62, 31.18], [0.63, 2.2, 31.36]], "largest_force_eV_per_A": 0.043}, "notes_on_the_results": {"warnings": ["The Fermi level has reached r²SCAN's own conduction band, whose carriers hold it back, so the barriers are less sure. The edges are read just behind the relaxed atoms."]}, "run_times": ["structure search with the learned potential PET-MAD and D3 (72 atoms): 109 s on 16 vCPUs (AMD EPYC).", "r²SCAN+rVV10 potentials and edges of a bulk crystal in our DFT code (12 atoms): 7 s on 16 vCPUs (AMD EPYC).", "HSE06 band edges of a bulk crystal in our DFT code (12 atoms): 14 s on 16 vCPUs (AMD EPYC).", "r²SCAN+rVV10 relaxation of a slab in our DFT code, 5 runs (24 to 72 atoms): 41 to 155 s each on 16 vCPUs (Intel Xeon).", "r²SCAN+rVV10 single point of a slab in our DFT code, 5 runs (24 to 72 atoms): 35 to 289 s each on 16 vCPUs (Intel Xeon)."]}